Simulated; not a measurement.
{"formula": "Ag3Mg2SbO6", "space_group": "P3_112", "property": "orbital make-up of the electronic states", "method": {"name": "r²SCAN, with Löwdin's projections of the states", "program": "our DFT code", "known_error": "In our tests on 61 crystals, our DFT code and VASP agreed within 0.05 eV on a centre and 1 point on a share nine times in ten, but another choice of orbitals often changes a share by 10 to 60% of itself, and typically moves a centre by 0.1 eV, or by 0.3 for an early metal's d and 0.7 for a metal's p."}, "notes": ["Our DFT code projects the states on free atoms' orbitals, made orthogonal by Löwdin's method, and our own script averages over energy, so counts and shares are approximate.", "A shell's centre is the mean energy of the middle 80% of its filled states, over all its element's atoms, and its marks are the means around their 10% and 90% points. Its count includes its share of the bonds, so a formally empty shell has one too.", "What a shell has below the lowest energy that is counted, as in the 2s bands of N, O and F, is left out, so its count can be short.", "Energies are from the valence-band top, and states are counted down to −12 eV, or −17 for Sb 5s. A shell may have gaps between its marks, so its centre is a mean and needn't be a level. Weight in a distant band can pull a mark far out, and the centre too.", "The shares of the highest filled and the lowest empty state are means over any states that are degenerate with them. Those within 0.3 eV can differ, since a flatter band nearby can outweigh that state.", "These states are calculated without spin–orbit coupling, which would split Sb 5p.", "The remaining notes are on the crystal's structure and ground state.", "r²SCAN puts Cu's and Ag's filled d levels too high, so such a compound's gap is typically 0.8 to 1.5 eV too narrow, and can close."], "caution": "Some of these results are doubtful; see the notes after them.", "structure": {"cell": {"a": 5.356, "c": 18.71}, "sites": [["Ag", "3a", 0.107, 0.893, "1/3"], ["Ag", "3a", 0.4441, 0.5559, "1/3"], ["Ag", "3a", 0.7813, 0.2187, "1/3"], ["Mg", "3b", 0.4451, 0.5549, "5/6"], ["Mg", "3b", 0.7784, 0.2216, "5/6"], ["Sb", "3b", 0.1118, 0.8882, "5/6"], ["O", "6c", 0.0957, 0.2079, 0.5549], ["O", "6c", 0.1118, 0.5424, 0.1117], ["O", "6c", 0.4314, 0.2074, 0.8883]], "relaxed_in": "r²SCAN", "starting_structure": "a guess, made by putting other elements into another crystal's structure, and relaxing or resizing it with learned potentials"}, "values": {"filled_shells": {"Ag 4d": {"electrons_per_atom": 9.7, "centre_eV": -2.99, "lower_mark_eV": -4.5, "upper_mark_eV": -1.3}, "Sb 5s": {"electrons_per_atom": 0.7, "centre_eV": -8.65, "lower_mark_eV": -8.8, "upper_mark_eV": -6.7}, "Sb 5p": {"electrons_per_atom": 1.1, "centre_eV": -5.43, "lower_mark_eV": -6.3, "upper_mark_eV": -3.0}, "O 2p": {"electrons_per_atom": 5.2, "centre_eV": -3.33, "lower_mark_eV": -6.0, "upper_mark_eV": -1.3}}, "shares_within_0.3_eV_of_the_valence_band_top_percent": {"Ag 4d": 52, "O 2p": 37, "the rest": 11}, "shares_within_0.3_eV_of_the_conduction_band_bottom_percent": {"Ag 4d": 19, "O 2p": 17, "Sb 5s": 7, "the rest": 56}, "shares_of_the_highest_filled_state_percent": {"Ag 4d": 53, "O 2p": 37, "the rest": 10}, "shares_of_the_lowest_empty_state_percent": {"Ag 4d": 21, "O 2p": 14, "Sb 5s": 7, "the rest": 59}}, "ground_state": {"method": "r²SCAN", "program": "our DFT code", "energy_above_hull_meV_per_atom": 0, "magnetic_order": "none"}, "notes_on_the_results": {"notes": ["The rest of the states lies in shells that aren't named, such as most elements' outer s, or in no orbital, as between the atoms. At the conduction-band bottom it is so large that the named shells are a poor description. Most metals' empty p shells aren't projected on, so their neighbours' counts and shares take in part of that weight."]}, "run_times": {"this_property": ["Our DFT code, r²SCAN single point with density of states (36 atoms, 108 k-points, 432-point k-mesh for the density of states): 91 s on 16 vCPUs (AMD EPYC)."]}}